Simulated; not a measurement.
{"material": "I4/mmm Ba₂ZnN₂(001) on P4/nmm ThOTe(001)", "family": "junctions of semiconductors and insulators", "design": {"substrate": "ThOTe", "film": "Ba2ZnN2", "fit": 1}, "method": "One abrupt interface between two stoichiometric slabs in vacuum, at 0 K, with the film strained to the substrate. Indices are on the axes of each space group's standard setting. Each crystal was relaxed beforehand in r²SCAN+rVV10 in VASP. The learned potential PET-MAD ranked its faces and endings, and with D3 chose the arrangement, and but for magnetic metals and some other magnets set the film's thinning and inner displacements and each slab's far face, which DFT holds as they are. r²SCAN+rVV10 in our DFT code (PAW, 480 eV, dipole correction) relaxed up to 6 Å on each side of the interface, and the same atoms of each slab alone, for up to three pairs of endings. The values are those of the pair with the highest work of separation less the cost of its two cuts, which is the potential's less what the bare slabs gain in DFT. Band edges are those of the unstrained bulk crystals in HSE06, plus any spin–orbit shift from r²SCAN in VASP, lined up by the atoms' potentials in each slab's middle, and followed to the interface along any field there.", "check_against_measurements": {"summary": "The valence offsets were compared with published measurements on 103 pairs, whatever face was measured, and the conduction offsets on 40, many of them derived from measured gaps. They were 0.91 and 0.93 eV off (root mean square). Half of the valence offsets were within 0.38 eV, but 19 missed by over 1 eV, and the worst by 3.9 eV. Sorted afterwards, those with a face that is said to be made neutral by a partly filled plane, or with a warning of a field, did no better than predicting no change, and those with a gap of over 6 eV were about 1.2 eV off. The work and the dipole are unchecked. About a fifth of the library was added after this comparison: most of its magnets, ordered alloys and semimetals, every crystal of over 24 atoms, and those with Pr, Nd or a noble gas.", "properties": {"valence offset": {"bar": "missed, with a mean error in a change of 0.92 eV, against a bar of 0.35 and 1.76 for predicting no change", "least_change_taken_as_resolved": "0.95 eV"}, "conduction offset": {"bar": "missed, with a mean error in a change of 0.70 eV, against a bar of 0.35 and 1.42 for predicting no change", "least_change_taken_as_resolved": "0.95 eV"}}}, "known_limit": "Our DFT code often warns that a k-mesh, which is shifted off Γ, lacks the crystal's symmetry. For 107 bulk crystals with that warning, the HSE06 gaps were within 0.1 eV of VASP's. Its effect on the slabs is untested.", "warnings": ["Nothing tests how far the two crystals would react in time, or whether this interface could be grown. Other faces, endings or oxygen contents can give very different values."], "caution": "Some of these results are doubtful; see the notes after them.", "substrate": {"formula": "ThOTe", "space_group": "P4/nmm", "lattice_lengths_A": [4.131, 4.131, 7.666], "face": "(001)", "cells_in_the_ending": 1, "outer_planes_before_relaxing": "Te, Th at 1.5 Å, O₂ at 2.8 Å", "on_the_relaxed_bare_face": "each element's outermost atom lies at a depth of 0.0 Å for Te, 1.6 Å for Th and 2.9 Å for O", "hse06_gap_eV": 0.54, "r2scan_rvv10_gap_without_spin_orbit_coupling_eV": 0.61, "spin_orbit_coupling_included": true, "bare_ionisation_energy_eV": 5.44, "bare_electron_affinity_eV": 4.9}, "film": {"formula": "Ba2ZnN2", "space_group": "I4/mmm", "lattice_lengths_A": [4.146, 4.146, 12.914], "face": "(001)", "cells_in_the_ending": 1, "outer_planes_before_relaxing": "BaN, Zn at 2.0 Å", "on_the_relaxed_bare_face": "each element's outermost atom lies at a depth of 0.0 Å for Ba, 0.3 Å for N and 2.1 Å for Zn", "note": "The lattice lengths are the unstrained crystal's, and the bare levels the strained film's.", "hse06_gap_eV": 1.18, "r2scan_rvv10_gap_without_spin_orbit_coupling_eV": 0.67, "spin_orbit_coupling_included": true, "bare_ionisation_energy_eV": 2.02, "bare_electron_affinity_eV": 0.84}, "fit": "1 cell of Ba₂ZnN₂(001) on 1 of ThOTe(001), with [100] along [100], in 17.1 Å² and 38 atoms; the film is strained by −0.4% and −0.4% in the plane and +0.5% along its normal", "values": {"valence_offset_eV": 0.44, "conduction_offset_eV": 1.08, "work_of_separation_J_per_m2": 0.71, "shortest_distance_across_A": 3.72, "interface_dipole_eV": -2.98, "alignment": "staggered (type II), with the lower conduction edge in ThOTe and the higher valence edge in Ba₂ZnN₂"}, "standard_errors": {"valence_offset_eV": 0.2, "conduction_offset_eV": 0.2, "interface_dipole_eV": 0.2}, "definitions": {"valence_offset_eV": "The film's valence edge less the substrate's.", "conduction_offset_eV": "The film's conduction edge less the substrate's.", "work_of_separation_J_per_m2": "The energy to part the interface into two relaxed slabs, with the film still strained.", "shortest_distance_across_A": "The shortest distance between an atom of the substrate and one of the film.", "interface_dipole_eV": "How far joining raises the film's levels against the substrate's, from where a common vacuum level puts them.", "standard_errors": "Rough allowances for tied endings, a field in a slab, charge in r²SCAN's bands or a semimetal's gap on the k-mesh. They aren't statistical, and leave out the method's own error."}, "search": ["the learned potential PET-MAD, with D3's dispersion, relaxed 32 placings, and has a work of separation of 0.76 J/m² for this one", "ThOTe ends, before relaxing and in one cell of its face, in Te, Th at 1.5 Å, O₂ at 2.8 Å", "Ba₂ZnN₂ ends, before relaxing and in one cell of its face, in BaN, Zn at 2.0 Å"], "other_endings": [], "bonding": "shortest distance across 3.72 Å (Ba–Te, the film's atom first); contacts within 1.17 times their covalent radii and 0.7 Å of both atoms' shortest: Ba–Te 11.7 per nm² at 3.72–3.76 Å", "structure": {"cell_A": [[4.131, 0.0, 0.0], [0.0, 4.131, 0.0], [0.0, 0.0, 61.44]], "symbols": "Te Th O O Th Te Te Th O O Th Te Te Th O O Th Te Ba N Zn N Ba Ba N Zn N Ba Ba N Zn N Ba Ba N Zn N Ba", "substrate_atoms": 18, "positions_from_the_learned_potential_A": [[2.06, 0.0, 6.84], [4.13, 2.06, 8.39], [4.13, 4.13, 9.64], [2.06, 2.07, 9.64], [2.06, 0.0, 10.9], [0.0, 2.07, 12.37], [2.07, 0.0, 14.5], [0.0, 2.07, 15.99], [0.0, 0.0, 17.27], [2.07, 2.07, 17.27], [2.07, 0.0, 18.55], [0.0, 2.07, 20.04], [2.07, 0.0, 22.17], [4.13, 2.06, 23.57], [4.13, 4.13, 24.9], [2.06, 2.06, 24.91], [2.06, 4.13, 26.08], [4.13, 2.06, 27.72], [0.2, 0.17, 54.6], [2.27, 2.23, 54.2], [2.26, 2.23, 52.4], [2.25, 2.24, 50.58], [0.19, 0.17, 50.43], [2.26, 2.23, 48.0], [0.19, 0.17, 47.8], [0.19, 0.17, 45.98], [0.19, 0.17, 44.15], [2.26, 2.23, 43.96], [0.19, 0.17, 41.5], [2.26, 2.23, 41.31], [2.26, 2.23, 39.49], [2.26, 2.23, 37.66], [0.19, 0.17, 37.47], [2.23, 2.23, 34.98], [0.31, 0.21, 34.93], [0.02, 0.11, 33.14], [3.66, 4.12, 31.43], [2.1, 2.1, 30.8]], "relaxed_positions_A": [[2.06, 0.0, 6.84], [4.13, 2.06, 8.39], [4.13, 4.13, 9.64], [2.06, 2.07, 9.64], [2.06, 0.0, 10.9], [0.0, 2.07, 12.37], [2.07, 0.0, 14.5], [0.0, 2.07, 15.99], [0.0, 0.0, 17.27], [2.07, 2.07, 17.27], [2.07, 0.0, 18.55], [0.0, 2.07, 20.04], [2.07, 0.0, 22.17], [4.13, 2.07, 23.57], [4.13, 4.13, 24.92], [2.07, 2.07, 24.92], [2.07, 4.13, 26.11], [4.13, 2.07, 27.78], [0.18, 0.14, 54.69], [2.24, 2.2, 54.3], [2.23, 2.2, 52.49], [2.23, 2.21, 50.68], [0.16, 0.14, 50.53], [2.23, 2.2, 48.09], [0.17, 0.14, 47.9], [0.17, 0.14, 46.07], [0.17, 0.14, 44.25], [2.23, 2.2, 44.06], [0.17, 0.14, 41.6], [2.23, 2.2, 41.41], [2.23, 2.2, 39.58], [2.23, 2.2, 37.76], [0.17, 0.14, 37.56], [2.21, 2.2, 35.07], [0.26, 0.15, 34.99], [0.03, 0.11, 33.18], [3.75, 4.16, 31.44], [2.1, 2.12, 30.9]], "largest_force_eV_per_A": 0.035}, "notes_on_the_results": {"warnings": ["Alone, the slab of Ba₂ZnN₂ has states deep in its gap, as a face that isn't fully reconstructed does. Its bare levels, the dipole and the work may therefore be far from a real surface's, and so may the line-up where the crystals hardly bond.", "In r²SCAN's narrower gaps the two crystals' bands overlap, so charge that passes between them may make the offsets too small."]}, "run_times": ["structure search with the learned potential PET-MAD and D3 (38 atoms): 107 s on 16 vCPUs (AMD EPYC).", "r²SCAN+rVV10 potentials and edges of a bulk crystal in our DFT code, 2 runs (5 to 6 atoms): 5 s each on 16 vCPUs (AMD EPYC).", "HSE06 band edges of a bulk crystal in our DFT code, 2 runs (5 to 6 atoms): 9 to 14 s each on 16 vCPUs (AMD EPYC, Intel Xeon).", "r²SCAN+rVV10 relaxation of a slab in our DFT code, 2 runs (20 to 38 atoms): 168 to 733 s each on 16 vCPUs (Intel Xeon).", "r²SCAN+rVV10 single point of a slab in our DFT code, 2 runs (20 to 38 atoms): 91 to 207 s each on 16 vCPUs (AMD EPYC, Intel Xeon).", "r²SCAN+rVV10 relaxation of a slab in our DFT code (18 atoms): 60 s on 16 vCPUs (AMD EPYC).", "r²SCAN+rVV10 single point of a slab in our DFT code (18 atoms): 19 s on 16 vCPUs (AMD EPYC)."]}